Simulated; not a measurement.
{"material": "amorphous Si₅₈Al₂₅La₁₇ oxynitride with 39% N", "family": "silicate, aluminate and oxynitride glasses", "design": {"Al": 25, "Mg": 0, "Sr": 0, "La": 17, "Y": 0, "Sc": 0, "Ta": 0, "Ti": 0, "nitrogen": 39}, "nominal_atomic_percent": {"Si": 23.22, "Al": 10.01, "La": 6.81, "O": 36.58, "N": 23.39}, "method": "One small cell of this glass, which a learned potential quenched from the melt. r²SCAN in the DFT code relaxed the atoms without spin, in a cell whose volume the potential had set, and HSE06 was run on the result. A gap lies between a cell's highest filled and lowest empty levels at Γ, so tail and defect states count. The formation energy is from the elements' crystals and O₂ and N₂ molecules, with no correction. The quench is many orders of magnitude faster than any real melt's, and the glass has no hydrogen or pores, so a deposited film may be denser or lighter. This composition may crystallise, unmix or lose nitrogen when it is really melted.", "check_against_measurements": "None of these values has been checked against measurements.", "atoms_in_the_cell": {"Al": 8, "La": 5, "N": 19, "O": 29, "Si": 19}, "shows_crystalline_order": false, "formation_energy_ev_per_atom": -2.334, "r2scan_gap_ev": 3.214, "hse06_gap_ev": 4.374, "relaxation": {"converged": true, "steps": 7, "energy_change_ev": -0.111, "largest_force_left_ev_per_angstrom": 0.046}, "structure_from_the_learned_potential": {"cubic_cell_side_angstrom": 10.115, "positions_angstrom": {"Al": [[7.239, 2.952, 1.601], [7.013, 5.621, 0.178], [3.733, 7.496, 8.867], [3.607, 5.711, 3.611], [9.679, 4.803, 0.408], [3.575, 9.633, 1.228], [4.259, 8.996, 6.376], [5.573, 1.643, 9.502]], "La": [[9.061, 5.703, 6.798], [2.97, 3.233, 1.096], [6.944, 7.477, 4.021], [1.811, 2.029, 4.907], [8.304, 1.518, 6.247]], "N": [[5.077, 3.744, 6.898], [6.714, 6.224, 6.176], [9.092, 5.636, 3.991], [1.412, 0.912, 8.861], [9.355, 0.359, 1.769], [6.059, 5.666, 8.774], [2.459, 8.81, 8.494], [4.875, 3.307, 9.704], [3.737, 0.786, 6.94], [8.652, 2.848, 2.8], [5.064, 8.043, 7.712], [10.084, 8.629, 9.965], [3.341, 5.593, 8.746], [5.127, 4.833, 4.353], [0.242, 2.919, 0.392], [1.846, 6.148, 4.016], [7.985, 7.524, 8.18], [4.097, 0.588, 9.907], [5.361, 1.826, 4.839]], "O": [[1.883, 9.447, 1.583], [6.216, 1.471, 7.735], [5.697, 2.978, 2.384], [8.248, 9.099, 5.397], [1.239, 2.023, 2.7], [2.973, 7.963, 5.735], [3.695, 5.43, 1.794], [7.878, 4.137, 0.494], [8.604, 6.43, 0.359], [7.483, 3.834, 5.311], [9.42, 2.483, 7.904], [4.216, 0.263, 2.724], [6.791, 10.041, 2.905], [0.386, 5.352, 8.934], [5.364, 9.276, 4.969], [9.902, 9.425, 7.465], [4.085, 7.897, 0.593], [10.09, 7.822, 2.579], [3.348, 3.249, 3.496], [0.373, 0.293, 5.191], [1.792, 3.397, 8.22], [4.529, 7.289, 3.186], [0.321, 7.61, 5.702], [0.587, 5.302, 1.756], [1.58, 5.694, 6.679], [9.896, 3.237, 5.184], [7.526, 8.845, 0.587], [6.204, 6.394, 1.511], [6.996, 1.375, 0.643]], "Si": [[9.956, 2.036, 1.895], [4.799, 4.518, 8.55], [5.396, 0.324, 3.823], [7.681, 0.08, 1.476], [1.84, 5.052, 8.2], [1.812, 6.901, 5.522], [0.333, 9.07, 1.513], [0.86, 9.384, 8.716], [6.038, 4.72, 5.769], [4.645, 6.756, 1.642], [8.839, 3.949, 4.129], [9.794, 9.105, 5.853], [0.349, 6.229, 3.07], [3.064, 0.365, 8.55], [8.541, 7.906, 9.72], [5.02, 1.964, 6.65], [4.957, 3.222, 3.785], [6.401, 7.014, 7.725], [0.584, 2.399, 8.903]]}}, "structure_relaxed_by_dft": {"cubic_cell_side_angstrom": 10.115, "positions_angstrom": {"Al": [[7.221, 2.954, 1.573], [7.005, 5.615, 0.186], [3.734, 7.491, 8.862], [3.595, 5.705, 3.597], [9.683, 4.804, 0.415], [3.581, 9.634, 1.216], [4.269, 8.999, 6.399], [5.564, 1.621, 9.479]], "La": [[9.052, 5.743, 6.844], [2.983, 3.232, 1.054], [6.985, 7.449, 4.013], [1.798, 2.033, 4.87], [8.314, 1.537, 6.252]], "N": [[5.083, 3.752, 6.895], [6.686, 6.239, 6.178], [9.071, 5.651, 3.982], [1.4, 0.906, 8.854], [9.366, 0.364, 1.756], [6.071, 5.68, 8.768], [2.45, 8.801, 8.487], [4.877, 3.292, 9.685], [3.73, 0.796, 6.949], [8.642, 2.876, 2.773], [5.075, 8.081, 7.75], [10.083, 8.623, 9.972], [3.354, 5.581, 8.75], [5.129, 4.835, 4.335], [0.232, 2.921, 0.391], [1.841, 6.147, 4.026], [7.984, 7.531, 8.185], [4.077, 0.596, 9.902], [5.34, 1.833, 4.824]], "O": [[1.888, 9.465, 1.574], [6.219, 1.467, 7.7], [5.689, 2.986, 2.372], [8.275, 9.011, 5.38], [1.227, 2.037, 2.69], [3.026, 7.894, 5.771], [3.683, 5.447, 1.791], [7.875, 4.129, 0.468], [8.595, 6.427, 0.365], [7.485, 3.85, 5.287], [9.414, 2.486, 7.906], [4.238, 0.249, 2.716], [6.81, 10.062, 2.926], [0.387, 5.379, 8.943], [5.372, 9.292, 4.983], [9.886, 9.435, 7.465], [4.105, 7.896, 0.599], [10.105, 7.824, 2.575], [3.34, 3.265, 3.482], [0.339, 0.296, 5.211], [1.796, 3.4, 8.252], [4.526, 7.285, 3.202], [0.361, 7.612, 5.729], [0.583, 5.292, 1.771], [1.579, 5.664, 6.69], [9.89, 3.231, 5.153], [7.528, 8.829, 0.617], [6.193, 6.36, 1.533], [6.988, 1.36, 0.647]], "Si": [[9.944, 2.048, 1.892], [4.821, 4.522, 8.549], [5.399, 0.321, 3.827], [7.686, 0.079, 1.487], [1.842, 5.052, 8.222], [1.834, 6.879, 5.547], [0.343, 9.071, 1.513], [0.85, 9.379, 8.715], [6.03, 4.726, 5.753], [4.642, 6.765, 1.664], [8.822, 3.958, 4.121], [9.801, 9.089, 5.868], [0.356, 6.227, 3.074], [3.048, 0.354, 8.545], [8.548, 7.902, 9.725], [5.011, 1.966, 6.639], [4.942, 3.229, 3.772], [6.397, 7.042, 7.732], [0.583, 2.396, 8.904]]}}, "run_times": ["a learned potential's quench at 7 K/ps in LAMMPS, 4 melts to a run, 4 runs (397 to 402 atoms): 3,137 to 4,922 s each on 4 vCPUs (AMD EPYC, Intel Xeon).", "a learned potential's quench of 6 small cells in LAMMPS (80 atoms): 243 s on 4 vCPUs (AMD EPYC).", "r²SCAN relaxation, 6 runs (80 atoms): 21 to 52 s each on 16 vCPUs (AMD EPYC).", "r²SCAN single point, 6 runs (80 atoms): 7 to 14 s each on 16 vCPUs (AMD EPYC, Intel Xeon).", "HSE06 single point, 6 runs (80 atoms): 12 to 23 s each on 16 vCPUs (AMD EPYC)."]}